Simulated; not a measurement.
{"reaction": "InF2I + HI → InFI2 + HF", "what": "Protolysis in the gas: the I of HI takes the place of F on In, and that leaves with its H.", "about": "One reaction of two uncharged molecules in the gas. The first is a precursor for atomic layer or chemical vapour deposition, a fragment of one or the product of its earlier exchanges, and the other a co-reactant, etchant, by-product or radical that it may meet. Such reactions run where doses overlap, and are only analogues of those on a surface. The reaction was listed by rule, so the same pair may react faster in another way, and its molecules may never have been made. Each is taken as a monomer, though some, such as BH3 and many of Al's, dimerise. Formulas show which atoms are joined, and no multiple bonds.", "method": {"program": "PySCF 2.15.1, in Gaussian basis sets with density fitting. Elements beyond Kr have scalar-relativistic core potentials, and lighter ones no relativity.", "search": "The learned potential OrbMol-v2 searched each molecule's shapes, conformers and spins. It sought the path from random guesses with the bonds half made, and by drawing the free molecules together, and followed each saddle down on both sides. Isomers of one complex are taken to interconvert freely.", "structures": "The lowest few forms of each molecule and the lowest path's saddles were relaxed in ωB97X-D3(BJ), in def2-TZVP with def2-SVP on C and H. So were that path's intermediates, and the reactants' complex and the deepest one where the potential binds them by over 34 kJ/mol, in one whole spin. That functional also gave the harmonic vibrations (by finite differences), the dipoles, the Mayer bond orders and the Hirshfeld charges, whose free atoms are spherical, spin-restricted Hartree–Fock ones.", "energies": "Single points on those structures in def2-TZVPD, with no counterpoise correction. ωB97M-V is the main method, and each molecule has the spin that is lowest in it. Open shells are unrestricted, and so is a singlet saddle, pair's complex or molecule with a partly filled d shell, where ωB97X-D3(BJ) finds that lower. Those states were tested for stability only in that functional, from which the others start. The d⁰ molecules of Cr, Ru and Os were tested too, unless a doubt says otherwise, but are taken as open shells only where all four functionals prefer that by 8 kJ/mol or more, since exact exchange favours it. Other singlet molecules are restricted and untested. r²SCAN has no exact exchange, and usually puts barriers too low. Spin–orbit coupling is left out, but for the levels of free O, OH and halogen atoms, which are from separate first-order PBE0 runs in our DFT code.", "CCSD(T)": "On restricted Hartree–Fock orbitals with a frozen core, in def2-TZVPP, plus MP2's change on going to def2-QZVPP. It isn't extrapolated to a complete basis. Transition metals' outer s and p shells, and the d shells of Ga to Br and In to I, are correlated in these valence bases with no counterpoise correction, which overbinds their saddles and complexes (by up to 26 kJ/mol, or 39%, in a few tests in MP2).", "thermal_terms": "Ideal gases at 1 bar, of rigid rotors with unscaled harmonic vibrations, each in one conformer. The entropy of modes under about 100 cm⁻¹ is damped by Grimme's formula. All the methods share these terms.", "rates": "Transition-state theory from the free reactants over each saddle, with Eckart's tunnelling. That is in series with their meeting, as hard spheres 5 Å across, and with the products' parting, by detailed balance with such a meeting (or for a single product, with its falling apart at kT/h). They're forward rates, in the limit of high pressure, with any complex in a steady state. An error of 10 kJ/mol changes one eightfold at 300 °C. The shared entropies' error can be tenfold too, and isn't in the spread."}, "known_errors": ["Against measurements on small molecules, ωB97M-V missed three of our five marks. Its reaction enthalpies are off by 7 kJ/mol on average (8%) in 27 cases with no transition metal, which passed, and by 20 (24%) in 14 with one, which missed. Its 16 rates of abstraction are off threefold on average, which passed. Its 12 other rates are off twentyfold, and their changes between like cases by 106%, which missed. The worst are its only two of transition metals: Ti(NMe2)4 with NH3 is ten million times too slow, for no known reason, and Fe(CO)4 with H2, which changes spin, 20,000 times too fast. Its 20 activation energies are off by 7 kJ/mol (42%), which missed. In that order CCSD(T), which lacks that Ti case, is off by 6%, 16%, elevenfold, eightfold and 21%. Four more cases have no calculated rate. Nearly all the rates are of silanes and germanes, and none is of Mo, W, Ru, Rh or Ir, nor of an exchange between centres, a silylation, an addition to an oxo or a transfer of O.", "In 47 random cases with a rate, most of them small, a separate search from other random starts gave one over ten times higher in 1 (2%), by 300,000 times, and over ten times lower in 2.", "DFT refines only the potential's lowest saddle for a stage, unless that fails. "], "molecules": {"InF2I": {"spin": "singlet", "reacting_bonds": ["In–F 1.93 Å, order 0.88"], "charges_e": ["In +0.76"], "dipole_D": 2.65, "symmetry_number": 2}, "HI": {"spin": "singlet", "reacting_bonds": ["H–I 1.61 Å, order 0.99"], "dipole_D": 0.51, "symmetry_number": 1}, "InFI2": {"spin": "singlet", "reacting_bonds": ["In–I 2.58 Å, order 1.13"], "charges_e": ["In +0.58"], "dipole_D": 1.93, "symmetry_number": 2}, "HF": {"spin": "singlet", "reacting_bonds": ["H–F 0.93 Å, order 0.97"], "dipole_D": 1.9, "symmetry_number": 1}}, "reaction_enthalpy_at_298_K_kJ_mol": {"ωB97M-V": -82.4, "PW6B95-D3(BJ)": -88.2, "PBE0-D3(BJ)": -92.2, "r²SCAN-D4": -80.6, "CCSD(T)": -89.7, "range": "11.6 kJ/mol, 13% of their mean size", "signs": "agree"}, "of_which_zero_point_kJ_mol": 7.3, "reaction_entropy_at_298_K_J_mol_K": -7.9, "ωB97M-V_reaction_free_energy_at_1_bar_kJ_mol": {"100 °C": -79.2, "200 °C": -78.2, "300 °C": -77.1, "400 °C": -76.0}, "paths": [{"whole_spin": "singlet", "tries": 64, "path": "The lowest found. A lower one may exist.", "stages": [{"no_barrier": "On the potential the free reactants can fall together into the products' complex with no barrier. ωB97X-D3(BJ) single points at 22 places on that approach, from +1 to -150 kJ/mol over those molecules in their lowest spins, show none over 4 kJ/mol, though one between two of them wouldn't show, and that functional and basis tend to bind more than ωB97M-V does."}], "lowest_complexes_found": [{"what": "the products' complex", "enthalpy_over_the_free_reactants_at_298_K_kJ_mol": {"ωB97M-V": -137.7, "PW6B95-D3(BJ)": -138.5, "PBE0-D3(BJ)": -144.5, "r²SCAN-D4": -141.5, "range": "6.8 kJ/mol, 5% of their mean size", "signs": "agree"}, "entropy_at_298_K_J_mol_K": -139.3, "parting": ["In–F 2.35 Å, order 0.27", "H–I 4.07 Å, order 0.00"], "forming": ["In–I 2.58 Å, order 1.13", "H–F 0.99 Å, order 0.78"], "other_bonds_between_the_two": ["F–H 1.50 Å, order 0.17"], "charge_on_the_first_reactants_atoms_e": -0.06}, {"what": "the reactants' complex", "enthalpy_over_the_free_reactants_at_298_K_kJ_mol": {"ωB97M-V": -38.7, "PW6B95-D3(BJ)": -37.9, "PBE0-D3(BJ)": -40.2, "r²SCAN-D4": -41.6, "range": "3.7 kJ/mol, 9% of their mean size", "signs": "agree"}, "entropy_at_298_K_J_mol_K": -116.5, "parting": ["In–F 1.96 Å, order 0.79", "H–I 1.61 Å, order 0.95"], "forming": ["In–I 2.93 Å, order 0.37", "H–F 2.58 Å, order 0.00"], "charge_on_the_first_reactants_atoms_e": -0.3}]}], "rates": {"no_saddle": "The methods enter only by the reaction's free energy, so their agreement says nothing of the rate's error.", "°C": [100, 200, 300, 400], "log10_rate_constant_cm3_per_molecule_and_s": {"hard spheres": [-9.6, -9.6, -9.5, -9.5]}, "ωB97M-V_log10_chance_per_collision": [0.0, 0.0, 0.0, 0.0], "ωB97M-V_limited_at_300_°C_by": "the reactants' meeting, so this is only a ceiling, and the need to line up can make the real rate far lower"}, "run_times": ["search over shapes, conformers and spins, with the learned potential OrbMol-v2, 4 runs (2 to 4 atoms): 7 to 14 s each on 4 vCPUs (AMD EPYC, Intel Xeon).", "ωB97X-D3(BJ) relaxations and vibrations, and single points in four functionals, in PySCF, 2 runs (4 atoms): 71 to 105 s each on 8 vCPUs (AMD EPYC).", "ωB97X-D3(BJ) relaxations and vibrations, and single points in four functionals, in PySCF, 2 runs (2 atoms): 10 to 11 s each on 4 vCPUs (AMD EPYC).", "search for a reaction's path, with the learned potential OrbMol-v2 (6 atoms): 132 s on 16 vCPUs (AMD EPYC).", "ωB97X-D3(BJ) single points along a path, in PySCF (6 atoms): 214 s on 8 vCPUs (AMD EPYC).", "ωB97X-D3(BJ) relaxation of a complex, its vibrations, and single points in four functionals, in PySCF, 2 runs (6 atoms): 364 to 440 s each on 8 vCPUs (AMD EPYC).", "CCSD(T) in a triple-zeta basis, and MP2 in that and a quadruple-zeta one, in PySCF, 2 runs (4 atoms): 113 to 259 s each on 8 vCPUs (AMD EPYC, Intel Xeon).", "CCSD(T) in a triple-zeta basis, and MP2 in that and a quadruple-zeta one, in PySCF, 2 runs (2 atoms): 4 to 5 s each on 4 vCPUs (AMD EPYC)."]}